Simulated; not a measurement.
{"material": "P-3m1 BaMg₂Bi₂(0001) on Fm-3m Rb₂Se(111)", "family": "junctions of semiconductors and insulators", "design": {"substrate": "Rb2Se", "film": "BaMg2Bi2", "fit": 1}, "method": "One abrupt interface between two stoichiometric slabs in vacuum, at 0 K, with the film strained to the substrate. Indices are on the axes of each space group's standard setting. Each crystal was relaxed beforehand in r²SCAN+rVV10 in VASP. The learned potential PET-MAD ranked its faces and endings, and with D3 chose the arrangement, and but for magnetic metals and some other magnets set the film's thinning and inner displacements and each slab's far face, which DFT holds as they are. r²SCAN+rVV10 in our DFT code (PAW, 480 eV, dipole correction) relaxed up to 6 Å on each side of the interface, and the same atoms of each slab alone, for up to three pairs of endings. The values are those of the pair with the highest work of separation less the cost of its two cuts, which is the potential's less what the bare slabs gain in DFT. Band edges are those of the unstrained bulk crystals in HSE06, plus any spin–orbit shift, lined up by the atoms' potentials in each slab's middle, and followed to the interface along any field there. The spin–orbit shifts of BaMg₂Bi₂ are HSE06's own, on that build. They're how far the whole zone's edges move, against the mean potential, when the coupling is turned on. The spin–orbit shifts of Rb₂Se are from r²SCAN in VASP.", "check_against_measurements": {"summary": "The valence offsets were compared with published measurements on 103 pairs, whatever face was measured, and the conduction offsets on 40, many of them derived from measured gaps. They were 0.91 and 0.93 eV off (root mean square). Half of the valence offsets were within 0.38 eV, but 19 missed by over 1 eV, and the worst by 3.9 eV. Sorted afterwards, those with a face that is said to be made neutral by a partly filled plane, or with a warning of a field, did no better than predicting no change, and those with a gap of over 6 eV were about 1.2 eV off. The work and the dipole are unchecked. About a fifth of the library was added after this comparison: most of its magnets, ordered alloys and semimetals, every crystal of over 24 atoms, and those with Pr, Nd or a noble gas.", "properties": {"valence offset": {"bar": "missed, with a mean error in a change of 0.92 eV, against a bar of 0.35 and 1.76 for predicting no change", "least_change_taken_as_resolved": "0.95 eV"}, "conduction offset": {"bar": "missed, with a mean error in a change of 0.70 eV, against a bar of 0.35 and 1.42 for predicting no change", "least_change_taken_as_resolved": "0.95 eV"}}}, "known_limit": "Our DFT code often warns that a k-mesh, which is shifted off Γ, lacks the crystal's symmetry. For 107 bulk crystals with that warning, the HSE06 gaps were within 0.1 eV of VASP's. Its effect on the slabs is untested.", "warnings": ["Nothing tests how far the two crystals would react in time, or whether this interface could be grown. Other faces, endings or oxygen contents can give very different values."], "caution": "Some of these results are doubtful; see the notes after them.", "substrate": {"formula": "Rb2Se", "space_group": "Fm-3m", "lattice_lengths_A": [7.993, 7.993, 7.993], "face": "(111)", "cells_in_the_ending": 1, "outer_planes_before_relaxing": "Rb, Se at 1.2 Å, Rb at 2.3 Å", "on_the_relaxed_bare_face": "each element's outermost atom lies at a depth of 0.0 Å for Rb and 1.2 Å for Se", "hse06_gap_eV": 2.63, "r2scan_rvv10_gap_without_spin_orbit_coupling_eV": 2.12, "spin_orbit_coupling_included": true, "bare_ionisation_energy_eV": 3.39, "bare_electron_affinity_eV": 0.76}, "film": {"formula": "BaMg2Bi2", "space_group": "P-3m1", "lattice_lengths_A": [4.86, 4.86, 8.248], "face": "(0001)", "cells_in_the_ending": 1, "outer_planes_before_relaxing": "Mg, Bi at 0.9 Å", "on_the_relaxed_bare_face": "each element's outermost atom lies at a depth of 0.0 Å for Mg, 0.6 Å for Bi and 2.9 Å for Ba", "note": "The lattice lengths are the unstrained crystal's, and the bare levels the strained film's.", "hse06_gap_eV": 0.49, "r2scan_rvv10_gap_without_spin_orbit_coupling_eV": 1.05, "spin_orbit_coupling_included": true, "bare_ionisation_energy_eV": 3.55, "bare_electron_affinity_eV": 3.07}, "fit": "4 cells of BaMg₂Bi₂(0001) on 3 of Rb₂Se(111), with [2-1-10] along [1-21], in 83.0 Å² and 96 atoms; the film is strained by +0.7% and +0.7% in the plane and −0.4% along its normal", "values": {"valence_offset_eV": 2.06, "conduction_offset_eV": -0.08, "work_of_separation_J_per_m2": 0.46, "shortest_distance_across_A": 2.57, "interface_dipole_eV": 2.22, "alignment": "between types I and II, as the two conduction edges are nearly level"}, "standard_errors": {}, "definitions": {"valence_offset_eV": "The film's valence edge less the substrate's.", "conduction_offset_eV": "The film's conduction edge less the substrate's.", "work_of_separation_J_per_m2": "The energy to part the interface into two relaxed slabs, with the film still strained.", "shortest_distance_across_A": "The shortest distance between an atom of the substrate and one of the film.", "interface_dipole_eV": "How far joining raises the film's levels against the substrate's, from where a common vacuum level puts them."}, "search": ["the learned potential PET-MAD, with D3's dispersion, relaxed 32 placings, and has a work of separation of 0.50 J/m² for this one", "Rb₂Se ends, before relaxing and in one cell of its face, in Rb, Se at 1.2 Å, Rb at 2.3 Å", "BaMg₂Bi₂ ends, before relaxing and in one cell of its face, in Mg, Bi at 0.9 Å"], "other_endings": [], "bonding": "shortest distance across 2.57 Å (Mg–Se, the film's atom first); contacts within 1.17 times their covalent radii and 0.7 Å of both atoms' shortest: Mg–Se 2.4 per nm² at 2.57–2.65 Å, Mg–Rb 2.4 per nm² at 3.51–3.62 Å, Bi–Rb 4.8 per nm² at 3.57–3.70 Å", "structure": {"cell_A": [[0.0, 9.789, 0.0], [-8.478, -4.894, 0.0], [0.0, 0.0, 56.0]], "symbols": "Rb Se Rb Rb Se Rb Rb Se Rb Rb Se Rb Rb Se Rb Rb Se Rb Rb Se Rb Rb Se Rb Rb Se Rb Rb Se Rb Rb Se Rb Rb Se Rb Mg Bi Ba Bi Mg Mg Bi Ba Bi Mg Mg Bi Ba Bi Mg Mg Bi Ba Bi Mg Mg Bi Ba Bi Mg Mg Bi Ba Bi Mg Mg Bi Ba Bi Mg Mg Bi Ba Bi Mg Mg Bi Ba Bi Mg Mg Bi Ba Bi Mg Mg Bi Ba Bi Mg Mg Bi Ba Bi Mg", "substrate_atoms": 36, "positions_from_the_learned_potential_A": [[-5.65, 3.27, 7.58], [-5.65, 0.01, 8.75], [-2.82, 1.64, 9.96], [-5.65, 0.0, 12.26], [-2.83, 1.63, 13.41], [-5.65, 3.26, 14.56], [-2.83, 1.63, 16.87], [-5.65, 3.26, 18.02], [-5.65, 0.0, 19.18], [-5.72, 3.23, 21.58], [-5.57, 0.03, 22.82], [-2.68, 1.85, 23.58], [-0.0, 3.27, 7.58], [-0.0, 0.01, 8.75], [-5.65, -3.26, 9.96], [0.0, 0.0, 12.26], [-5.65, 6.53, 13.41], [-8.48, -1.63, 14.56], [-5.65, 6.53, 16.87], [0.0, 3.26, 18.02], [0.0, 0.0, 19.18], [-8.33, -1.58, 21.59], [-8.43, 4.92, 23.0], [-5.37, 6.26, 23.81], [-2.83, -1.62, 7.58], [-2.83, 4.9, 8.75], [-8.48, 1.64, 9.96], [-2.83, 4.89, 12.26], [0.0, 6.53, 13.41], [-2.83, -1.63, 14.56], [0.0, 6.53, 16.87], [-2.83, -1.63, 18.02], [-2.83, 4.89, 19.18], [-2.72, 8.17, 21.52], [-2.8, 4.88, 22.32], [-0.51, 6.27, 24.21], [-2.7, 5.24, 48.42], [-4.11, -2.1, 47.89], [-5.52, 5.24, 45.6], [-2.69, 5.24, 43.41], [-4.11, -2.1, 42.48], [-2.7, 5.24, 40.46], [-4.11, -2.1, 39.54], [-5.52, 5.24, 37.37], [-2.69, 5.24, 35.19], [-4.11, -2.1, 34.27], [-2.7, 5.24, 32.25], [-4.11, -2.1, 31.33], [-5.59, 5.23, 29.14], [-2.58, 5.27, 27.03], [-4.14, -2.22, 26.8], [-2.7, 0.35, 48.42], [-4.11, 2.79, 47.89], [-5.52, 0.35, 45.6], [-2.69, 0.35, 43.41], [-4.11, 2.79, 42.48], [-2.7, 0.35, 40.46], [-4.11, 2.8, 39.54], [-5.52, 0.35, 37.37], [-2.69, 0.35, 35.19], [-4.11, 2.79, 34.27], [-2.7, 0.35, 32.25], [-4.11, 2.8, 31.33], [-5.59, 0.35, 29.18], [-2.74, 0.33, 26.83], [-4.1, 2.98, 26.68], [-6.94, 2.79, 48.42], [-8.35, -4.55, 47.89], [-1.28, 7.69, 45.6], [-6.93, 2.8, 43.41], [-8.34, -4.55, 42.48], [-6.93, 2.8, 40.46], [-8.35, -4.55, 39.54], [-1.28, 7.69, 37.37], [-6.93, 2.8, 35.19], [-8.34, -4.55, 34.27], [-6.93, 2.8, 32.25], [-8.35, -4.55, 31.33], [-1.18, 7.69, 29.1], [-6.86, 2.73, 26.76], [-8.3, -4.68, 25.61], [-6.94, -2.1, 48.42], [-8.35, 0.34, 47.89], [-1.28, 2.8, 45.6], [-6.93, -2.1, 43.41], [-8.34, 0.35, 42.48], [-6.93, -2.1, 40.46], [-8.35, 0.35, 39.54], [-1.28, 2.8, 37.37], [-6.93, -2.1, 35.19], [-8.34, 0.35, 34.27], [-6.93, -2.1, 32.25], [-8.35, 0.35, 31.33], [-1.21, 2.8, 29.1], [-7.0, -2.08, 26.75], [-5.77, 0.24, 25.36]], "relaxed_positions_A": [[-5.65, 3.27, 7.58], [-5.65, 0.01, 8.75], [-2.82, 1.64, 9.96], [-5.65, 0.0, 12.26], [-2.83, 1.63, 13.41], [-5.65, 3.26, 14.56], [-2.83, 1.63, 16.87], [-5.65, 3.26, 18.02], [-5.65, 0.0, 19.18], [-5.75, 3.21, 21.61], [-5.57, 0.02, 22.79], [-2.68, 1.85, 23.55], [-0.0, 3.27, 7.58], [-0.0, 0.01, 8.75], [-5.65, -3.26, 9.96], [0.0, 0.0, 12.26], [-5.65, 6.53, 13.41], [-8.48, -1.63, 14.56], [-5.65, 6.53, 16.87], [0.0, 3.26, 18.02], [0.0, 0.0, 19.18], [-8.34, -1.6, 21.6], [-8.43, 4.91, 22.96], [-5.35, 6.23, 23.8], [-2.83, -1.62, 7.58], [-2.83, 4.9, 8.75], [-8.48, 1.64, 9.96], [-2.83, 4.89, 12.26], [0.0, 6.53, 13.41], [-2.83, -1.63, 14.56], [0.0, 6.53, 16.87], [-2.83, -1.63, 18.02], [-2.83, 4.89, 19.18], [-2.74, 8.17, 21.56], [-2.8, 4.87, 22.3], [-0.54, 6.29, 24.23], [-2.71, 5.25, 48.42], [-4.12, -2.1, 47.89], [-5.53, 5.25, 45.6], [-2.7, 5.25, 43.41], [-4.12, -2.09, 42.49], [-2.71, 5.25, 40.47], [-4.12, -2.09, 39.54], [-5.53, 5.25, 37.37], [-2.7, 5.25, 35.2], [-4.12, -2.09, 34.27], [-2.71, 5.25, 32.25], [-4.12, -2.09, 31.33], [-5.59, 5.24, 29.18], [-2.58, 5.27, 27.05], [-4.14, -2.21, 26.8], [-2.71, 0.35, 48.42], [-4.12, 2.8, 47.89], [-5.53, 0.36, 45.6], [-2.7, 0.36, 43.41], [-4.12, 2.8, 42.49], [-2.71, 0.36, 40.47], [-4.12, 2.8, 39.54], [-5.53, 0.36, 37.37], [-2.7, 0.36, 35.2], [-4.12, 2.8, 34.27], [-2.71, 0.36, 32.25], [-4.12, 2.8, 31.33], [-5.6, 0.36, 29.22], [-2.75, 0.34, 26.82], [-4.12, 2.98, 26.68], [-6.95, 2.8, 48.42], [-8.36, -4.54, 47.89], [-1.29, 7.7, 45.6], [-6.94, 2.8, 43.41], [-8.35, -4.54, 42.49], [-6.95, 2.8, 40.47], [-8.36, -4.54, 39.54], [-1.29, 7.7, 37.37], [-6.94, 2.8, 35.2], [-8.35, -4.54, 34.27], [-6.95, 2.8, 32.25], [-8.36, -4.54, 31.33], [-1.2, 7.69, 29.13], [-6.89, 2.72, 26.77], [-8.3, -4.68, 25.59], [-6.95, -2.09, 48.42], [-8.36, 0.35, 47.89], [-1.29, 2.8, 45.6], [-6.94, -2.09, 43.41], [-8.35, 0.35, 42.49], [-6.95, -2.09, 40.47], [-8.36, 0.36, 39.54], [-1.29, 2.8, 37.37], [-6.94, -2.09, 35.2], [-8.35, 0.35, 34.27], [-6.95, -2.09, 32.25], [-8.36, 0.36, 31.33], [-1.23, 2.82, 29.12], [-7.01, -2.08, 26.76], [-5.74, 0.24, 25.35]], "largest_force_eV_per_A": 0.036}, "notes_on_the_results": {"warnings": ["The joined cell has rearranged, moving an atom of Mg in BaMg₂Bi₂ by 2.7 Å, and another search could end elsewhere.", "The comparison with measurements had no search of the whole zone, and took every spin–orbit shift from r²SCAN, so it doesn't test how the edges of BaMg₂Bi₂ are found here."]}, "run_times": ["structure search with the learned potential PET-MAD and D3 (96 atoms): 87 s on 16 vCPUs (AMD EPYC).", "r²SCAN+rVV10 potentials and edges of a bulk crystal in our DFT code, 2 runs (3 to 5 atoms): 4 to 5 s each on 16 vCPUs (AMD EPYC).", "HSE06 band edges of a bulk crystal in our DFT code, 2 runs (3 to 5 atoms): 5 to 9 s each on 16 vCPUs (AMD EPYC).", "r²SCAN+rVV10 relaxation of a slab in our DFT code, 3 runs (36 to 96 atoms): 33 to 253 s each on 16 vCPUs (AMD EPYC, Intel Xeon).", "r²SCAN+rVV10 single point of a slab in our DFT code, 3 runs (36 to 96 atoms): 32 to 323 s each on 16 vCPUs (AMD EPYC, Intel Xeon).", "HSE06 band edges of Rb₂Se, at listed points and over the zone, in our DFT code (3 atoms): 12 s on 16 vCPUs (Intel Xeon).", "HSE06 band edges of BaMg₂Bi₂, at listed points and over the zone, in our DFT code (5 atoms): 14 s on 16 vCPUs (Intel Xeon).", "HSE06 band edges of BaMg₂Bi₂ over the zone, without and with spin–orbit coupling, each started from r²SCAN, in our DFT code (5 atoms): 392 s on 16 vCPUs (Intel Xeon)."]}